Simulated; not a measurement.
{"formula": "V6InSi", "space_group": "Pm-3", "property": "magnetic ground state among collinear orders", "method": {"name": "r²SCAN", "program": "dft", "known_error": "On metals of V to Ni other than oxides and halides in our tests, it told rightly whether a magnet has a net moment or is an antiferromagnet in 82 of 96, made strong magnets' net moments 14% too large on average, and gave moments to 13 of 22 that have no magnetic order. Its competing phases and elements may have used any of our builds. Put on one zero, their energies agreed within 0.13 meV per atom in nine of ten, but about one magnetic run in fifty ended in another state."}, "notes": ["The moments are spins alone, and a site's is that within a sphere whose radius is about 0.4 of its atom's shortest bond.", "Plain r²SCAN's moments in the antiferromagnetic metals that we tested were about right where the measured ones are large, but 1 to 2 μB too high where those are about 2 μB or less. Plain r²SCAN also gives moments, small or large, to many metals that have no magnetic order."], "caution": "Some of these results are doubtful; see the notes after them.", "structure": {"cell": {"a": 4.83}, "sites": [["V", "6f", 0.2655, 0, 0.5], ["In", "1a", 0, 0, 0], ["Si", "1b", 0.5, 0.5, 0.5]], "relaxed_in": "r²SCAN", "starting_structure": "a guess, made by putting other elements into a structure that a learned potential had relaxed, and scaling its cell"}, "values": {"magnetic_order": "antiferromagnetic", "kind_of_order_is_decided_in_this_method": false, "net_moment_μB_per_formula_unit": 0.0, "site_moments_μB": {"V": [0.93, -0.93, 0.46, -0.46, 0.23, -0.23]}, "list_of_orders": [{"order": "parallel spins (0.3 μB on V)", "energy_meV_per_magnetic_atom": 0}, {"order": "the ground state's order (spins opposed in 2/3 of the V–V pairs at 2.23 Å)", "energy_meV_per_magnetic_atom": 7.9}, {"order": "no moments", "energy_meV_per_magnetic_atom": 27}]}, "ground_state": {"method": "r²SCAN", "program": "dft", "energy_above_hull_meV_per_atom": 105}, "notes_on_the_results": {"notes": ["By their coarse meshes of k-points, the list's energies can be several meV off.", "The magnetic order is undecided, since the lowest states are too close to rank with confidence. One of them has a net moment of 2.2 μB per formula unit, and the values are for another. Spins are opposed in all of the V–V pairs at 2.26 Å and in all at 2.56 Å.", "This is the lowest state found from 11 collinear starts. The list's distances and energies, per magnetic atom, are from rougher runs with fewer k-points, on the structure relaxed from parallel spins. With the two compared states relaxed and with the full k-points, this state lies 1.5 meV per magnetic atom below parallel spins. The atoms that count as magnetic here are 1/3 of the V.", "In its magnetic order, a distortion strains the crystal by up to 0.7% and shifts atoms by up to 0.02 Å, which is averaged out in the structure that is given."]}}